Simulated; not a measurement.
{"formula": "Y3WO6(BO3)", "space_group": "P6_3", "property": "orbital make-up of the electronic states", "method": {"name": "r²SCAN, with Löwdin's projections of the states", "program": "our DFT code", "known_error": "In our tests on 61 crystals, our DFT code and VASP agreed within 0.05 eV on a centre and 1 point on a share nine times in ten, but another choice of orbitals often changes a share by 10 to 60% of itself, and typically moves a centre by 0.1 eV, or by 0.3 for an early metal's d and 0.7 for a metal's p."}, "notes": ["Our DFT code projects the states on free atoms' orbitals, made orthogonal by Löwdin's method, and our own script averages over energy, so counts and shares are approximate.", "A shell's centre is the mean energy of the middle 80% of its filled states, over all its element's atoms, and its marks are the means around their 10% and 90% points. Its count includes its share of the bonds, so a formally empty shell has one too.", "What a shell has below the lowest energy that is counted, as in the 2s bands of N, O and F, is left out, so its count can be short.", "Energies are from the valence-band top, and states are counted down to −12 eV. A shell may have gaps between its marks, so its centre is a mean and needn't be a level. Weight in a distant band can pull a mark far out, and the centre too.", "The shares of the highest filled and the lowest empty state are means over any states that are degenerate with them. Those within 0.3 eV can differ, since a flatter band nearby can outweigh that state.", "The rest of the states lies in shells that aren't named, such as most elements' outer s, or in no orbital, as between the atoms. Most metals' empty p shells aren't projected on, so their neighbours' counts and shares take in part of that weight.", "The d shell of Y is wide enough to take in part of the neighbours' states, so its weight in the filled states can be too high.", "These states are calculated without spin–orbit coupling, which would split W 5d.", "The remaining notes are on the crystal's structure and ground state.", "In a wide-gap oxide of Ti, V, Nb, Ta, Mo or W, the gap in r²SCAN is typically 0 to 15% below the measured edge of absorption, by our tests."], "values": {"filled_shells": {"Y 4d": {"electrons_per_atom": 1.1, "centre_eV": -2.61, "lower_mark_eV": -4.8, "upper_mark_eV": -0.7}, "W 5d": {"electrons_per_atom": 3.0, "centre_eV": -4.07, "lower_mark_eV": -4.7, "upper_mark_eV": -2.6}, "B 2p": {"electrons_per_atom": 1.0, "centre_eV": -4.28, "lower_mark_eV": -5.4, "upper_mark_eV": -2.3}, "O 2p": {"electrons_per_atom": 4.9, "centre_eV": -2.07, "lower_mark_eV": -4.6, "upper_mark_eV": -0.4}}, "shares_within_0.3_eV_of_the_valence_band_top_percent": {"O 2p": 95, "Y 4d": 3, "the rest": 2}, "shares_within_0.3_eV_of_the_conduction_band_bottom_percent": {"W 5d": 63, "O 2p": 21, "Y 4d": 8, "the rest": 7}, "shares_of_the_highest_filled_state_percent": {"O 2p": 96, "Y 4d": 2, "the rest": 2}, "shares_of_the_lowest_empty_state_percent": {"W 5d": 64, "O 2p": 18, "Y 4d": 8, "B 2p": 1, "the rest": 8}}, "structure": {"cell": {"a": 8.467, "c": 5.341}, "sites": [["Y", "6c", 0.0822, 0.3579, 0], ["W", "2b", "1/3", "2/3", 0.4587], ["B", "2a", 0, 0, 0.3329], ["O", "6c", 0.0556, 0.1819, 0.3424], ["O", "6c", 0.1331, 0.6175, 0.2252], ["O", "6c", 0.1982, 0.733, 0.6668]], "relaxed_in": "r²SCAN", "starting_structure": "a guess, made by putting other elements into another crystal's structure, and relaxing or resizing it with learned potentials"}, "ground_state": {"method": "r²SCAN", "program": "our DFT code", "energy_above_hull_meV_per_atom": 9, "magnetic_order": "none"}, "run_times": {"this_property": ["Our DFT code, r²SCAN single point with density of states (28 atoms, 80 k-points, 704-point k-mesh for the density of states): 50 s on 16 vCPUs (AMD EPYC)."]}}